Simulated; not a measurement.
{"formula": "PdCm4O7", "space_group": "P-1", "property": "orbital make-up of the electronic states", "method": {"name": "r²SCAN, with Löwdin's projections of the states", "program": "our DFT code", "known_error": "In our tests on 61 crystals, our DFT code and VASP agreed within 0.05 eV on a centre and 1 point on a share nine times in ten, but another choice of orbitals often changes a share by 10 to 60% of itself, and typically moves a centre by 0.1 eV, or by 0.3 for an early metal's d and 0.7 for a metal's p."}, "notes": ["Our DFT code projects the states on free atoms' orbitals, made orthogonal by Löwdin's method, and our own script averages over energy, so counts and shares are approximate.", "A shell's centre is the mean energy of the middle 80% of its filled states, over all its element's atoms, and its marks are the means around their 10% and 90% points. Its count includes its share of the bonds, so a formally empty shell has one too.", "What a shell has below the lowest energy that is counted, as in the 2s bands of N, O and F, is left out, so its count can be short.", "Energies are from the valence-band top, and states are counted down to −12 eV. A shell may have gaps between its marks, so its centre is a mean and needn't be a level. Weight in a distant band can pull a mark far out, and the centre too.", "In reality the 5f states of Cm are much changed by spin–orbit coupling and by correlation, which are left out, so their figures are only a rough guide.", "The shares of the highest filled and the lowest empty state are means over any states that are degenerate with them. Those within 0.3 eV can differ, since a flatter band nearby can outweigh that state.", "The rest of the states lies in shells that aren't named, such as most elements' outer s, or in no orbital, as between the atoms. Most metals' empty p shells aren't projected on, so their neighbours' counts and shares take in part of that weight.", "The d shell of Cm is wide enough to take in part of the neighbours' states, so its weight in the filled states can be too high.", "The remaining notes are on the crystal's structure and ground state.", "Nearly all the compounds of Cm from which the hull is built are copies of like elements' compounds, so a missing competing phase is likelier than usual.", "The ground state's band edges weren't searched for again with spin–orbit coupling, so its gap with that may be too wide. The ground state's two gaps alone don't show whether spin–orbit coupling has inverted the bands.", "With spin–orbit coupling a gap in r²SCAN is usually too narrow, unless the bands are inverted, so it needn't be nearer the real one than the gap without.", "r²SCAN can choose the wrong magnetic order, or give one to a crystal that really has none."], "structure": {"cell": {"a": 6.902, "b": 7.272, "c": 7.896, "alpha": 69.36, "beta": 71.87, "gamma": 84.2}, "sites": [["Pd", "1a", 0, 0, 0], ["Pd", "1b", 0, 0, 0.5], ["Cm", "2i", 0.2086, 0.6276, 0.2844], ["Cm", "2i", 0.2101, 0.6044, 0.7683], ["Cm", "2i", 0.3328, 0.1726, 0.1219], ["Cm", "2i", 0.3629, 0.1432, 0.6446], ["O", "2i", 0.0534, 0.9319, 0.7579], ["O", "2i", 0.1543, 0.415, 0.5949], ["O", "2i", 0.1573, 0.4602, 0.0983], ["O", "2i", 0.2609, 0.8578, 0.4159], ["O", "2i", 0.2955, 0.9273, 0.9938], ["O", "2i", 0.4388, 0.3419, 0.7982], ["O", "2i", 0.4912, 0.2116, 0.3249]], "relaxed_in": "r²SCAN", "starting_structure": "a guess, made by putting other elements into another crystal's structure, with its cell estimated from like compounds, by learned potentials and a fit to DFT's volumes"}, "values": {"filled_shells": {"Pd 4d": {"electrons_per_atom": 8.6, "centre_eV": -2.85, "lower_mark_eV": -5.5, "upper_mark_eV": -0.9}, "Cm 6d": {"electrons_per_atom": 1.2, "centre_eV": -3.36, "lower_mark_eV": -4.9, "upper_mark_eV": -1.4}, "Cm 5f": {"electrons_per_atom": 7.1, "centre_eV": -1.2, "lower_mark_eV": -2.7, "upper_mark_eV": -0.5}, "O 2p": {"electrons_per_atom": 4.8, "centre_eV": -3.02, "lower_mark_eV": -4.9, "upper_mark_eV": -0.9}}, "shares_within_0.3_eV_of_the_valence_band_top_percent": {"Cm 5f": 56, "O 2p": 35, "Pd 4d": 5, "Cm 6d": 2, "the rest": 2}, "shares_within_0.3_eV_of_the_conduction_band_bottom_percent": {"Pd 4d": 49, "O 2p": 32, "Cm 5f": 4, "Cm 6d": 3, "the rest": 12}, "shares_of_the_highest_filled_state_percent": {"Cm 5f": 58, "O 2p": 34, "Pd 4d": 3, "Cm 6d": 2, "the rest": 3}, "shares_of_the_lowest_empty_state_percent": {"Pd 4d": 51, "O 2p": 30, "Cm 6d": 5, "Cm 5f": 4, "the rest": 11}}, "ground_state": {"method": "r²SCAN", "program": "our DFT code", "energy_above_hull_meV_per_atom": 3, "magnetic_order": "antiferromagnetic"}, "notes_on_the_results": {"notes": ["The remaining notes are on the crystal's structure and ground state.", "At its size, the gap in r²SCAN is typically 20 to 40% too narrow, by our tests, and can be under half the real one."]}, "run_times": {"this_property": ["Our DFT code, r²SCAN single point with density of states (48 atoms, 60 k-points, 288-point k-mesh for the density of states, spin-polarised): 13 min on 16 vCPUs (AMD EPYC)."]}}